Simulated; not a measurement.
{"reaction": "CuI + N2H4 → Cu(NH2)2I", "what": "Oxidative addition in the gas: the metal inserts into the N–NH2 bond of N2H4.", "about": "One reaction of two uncharged molecules in the gas. The first is a precursor for atomic layer or chemical vapour deposition, a fragment of one or the product of its earlier exchanges, and the other a co-reactant, etchant, by-product or radical that it may meet. Such reactions run where doses overlap, and are only analogues of those on a surface. The reaction was listed by rule, so the same pair may react faster in another way, and its molecules may never have been made. Each is taken as a monomer, though some, such as BH3 and many of Al's, dimerise. Formulas show which atoms are joined, and no multiple bonds.", "method": {"program": "PySCF 2.15.1, in Gaussian basis sets with density fitting. Elements beyond Kr have scalar-relativistic core potentials, and lighter ones no relativity.", "search": "The learned potential OrbMol-v2 searched each molecule's shapes, conformers and spins. It sought the path from random guesses with the bonds half made, and by drawing the free molecules together, and followed each saddle down on both sides. Isomers of one complex are taken to interconvert freely.", "structures": "The lowest few forms of each molecule and the lowest path's saddles were relaxed in ωB97X-D3(BJ), in def2-TZVP with def2-SVP on C and H. So were that path's intermediates, and the reactants' complex and the deepest one where the potential binds them by over 34 kJ/mol, in one whole spin. That functional also gave the harmonic vibrations (by finite differences), the dipoles, the Mayer bond orders and the Hirshfeld charges, whose free atoms are spherical, spin-restricted Hartree–Fock ones.", "energies": "Single points on those structures in def2-TZVPD, with no counterpoise correction. ωB97M-V is the main method, and each molecule has the spin that is lowest in it. Open shells are unrestricted, and so is a singlet saddle, pair's complex or molecule with a partly filled d shell, where ωB97X-D3(BJ) finds that lower. Those states were tested for stability only in that functional, from which the others start. The d⁰ molecules of Cr, Ru and Os were tested too, unless a doubt says otherwise, but are taken as open shells only where all four functionals prefer that by 8 kJ/mol or more, since exact exchange favours it. Other singlet molecules are restricted and untested. r²SCAN has no exact exchange, and usually puts barriers too low. Spin–orbit coupling is left out, but for the levels of free O, OH and halogen atoms, which are from separate first-order PBE0 runs in our DFT code.", "thermal_terms": "Ideal gases at 1 bar, of rigid rotors with unscaled harmonic vibrations, each in one conformer. The entropy of modes under about 100 cm⁻¹ is damped by Grimme's formula. All the methods share these terms.", "rates": "Transition-state theory from the free reactants over each saddle, with Eckart's tunnelling. That is in series with their meeting, as hard spheres 5 Å across, and with the products' parting, by detailed balance with such a meeting (or for a single product, with its falling apart at kT/h). They're forward rates, in the limit of high pressure, with any complex in a steady state. An error of 10 kJ/mol changes one eightfold at 300 °C. The shared entropies' error can be tenfold too, and isn't in the spread."}, "known_errors": ["Against measurements on small molecules, ωB97M-V missed three of our five marks. Its reaction enthalpies are off by 7 kJ/mol on average (8%) in 27 cases with no transition metal, which passed, and by 20 (24%) in 14 with one, which missed. Its 16 rates of abstraction are off threefold on average, which passed. Its 12 other rates are off twentyfold, and their changes between like cases by 106%, which missed. The worst are its only two of transition metals: Ti(NMe2)4 with NH3 is ten million times too slow, for no known reason, and Fe(CO)4 with H2, which changes spin, 20,000 times too fast. Its 20 activation energies are off by 7 kJ/mol (42%), which missed. In that order CCSD(T), which lacks that Ti case, is off by 6%, 16%, elevenfold, eightfold and 21%. Four more cases have no calculated rate. Nearly all the rates are of silanes and germanes, and none is of Mo, W, Ru, Rh or Ir, nor of an exchange between centres, a silylation, an addition to an oxo or a transfer of O.", "In 47 random cases with a rate, most of them small, a separate search from other random starts gave one over ten times higher in 1 (2%), by 300,000 times, and over ten times lower in 2.", "DFT refines only the potential's lowest saddle for a stage, unless that fails. "], "molecules": {"CuI": {"spin": "singlet", "charges_e": ["Cu +0.36"], "dipole_D": 5.15, "symmetry_number": 1}, "N2H4": {"spin": "singlet", "reacting_bonds": ["N–N 1.42 Å, order 1.08"], "charges_e": ["N -0.23"], "dipole_D": 2.04, "symmetry_number": 2}, "Cu(NH2)2I": {"spin": "singlet", "other_spins_over_it_kJ_mol": {"triplet": {"ωB97M-V": 15.6, "PW6B95-D3(BJ)": 14.0, "PBE0-D3(BJ)": 13.8, "r²SCAN-D4": 18.8}}, "reacting_bonds": ["Cu–N 1.80 Å, order 1.02", "Cu–N 1.88 Å, order 0.69"], "charges_e": ["Cu +0.47"], "dipole_D": 1.75, "symmetry_number": 1}}, "the_parted_bond_in_the_product": "N–N 3.61 Å, order 0.06", "reaction_enthalpy_at_298_K_kJ_mol": {"ωB97M-V": -7.4, "PW6B95-D3(BJ)": -27.7, "PBE0-D3(BJ)": -37.0, "r²SCAN-D4": -116.4, "range": "109.0 kJ/mol, 231% of their mean size", "signs": "agree"}, "of_which_zero_point_kJ_mol": -9.7, "reaction_entropy_at_298_K_J_mol_K": -129.7, "ωB97M-V_reaction_free_energy_at_1_bar_kJ_mol": {"100 °C": 41.2, "200 °C": 54.0, "300 °C": 66.4, "400 °C": 78.4}, "paths": [{"whole_spin": "singlet", "tries": 240, "path": "The lowest found. A lower one may exist.", "stages": [{"saddle_between": "an intermediate with both the old and the new bonds and the product, by descents in DFT", "imaginary_mode_cm-1": "415i", "enthalpy_over_the_free_reactants_at_298_K_kJ_mol": {"ωB97M-V": 31.8, "PW6B95-D3(BJ)": 19.6, "PBE0-D3(BJ)": 11.3, "r²SCAN-D4": -63.4, "range": "95.2 kJ/mol, 302% of their mean size", "signs": "differ"}, "of_which_zero_point_kJ_mol": -6.5, "entropy_at_298_K_J_mol_K": -149.5, "parting": ["N–N 2.05 Å, order 0.55"], "forming": ["Cu–N 1.88 Å, order 0.67", "Cu–N 1.88 Å, order 0.67"], "charge_on_the_first_reactants_atoms_e": 0.0, "spin_on_them": -0.37, "structure_Å": "Cu 0.00 0.00 0.00; I -0.37 0.19 -2.38; N 1.05 0.50 1.48; H 1.69 -0.14 1.93; H 0.72 1.15 2.18; N -0.57 -0.74 1.63; H -0.06 -1.49 2.09; H -1.03 -0.19 2.35"}], "lowest_complexes_found": [{"what": "the reactants' complex", "enthalpy_over_the_free_reactants_at_298_K_kJ_mol": {"ωB97M-V": -144.1, "PW6B95-D3(BJ)": -138.5, "PBE0-D3(BJ)": -146.9, "r²SCAN-D4": -166.3, "range": "27.8 kJ/mol, 19% of their mean size", "signs": "agree"}, "entropy_at_298_K_J_mol_K": -135.6, "parting": ["N–N 1.43 Å, order 1.06"], "forming": ["Cu–N 1.98 Å, order 0.51", "Cu–N 2.87 Å, order 0.00"], "charge_on_the_first_reactants_atoms_e": -0.22}]}], "rates": {"°C": [100, 200, 300, 400], "log10_rate_constant_cm3_per_molecule_and_s": {"ωB97M-V": [-18.7, -17.6, -16.8, -16.3], "PW6B95-D3(BJ)": [-17.0, -16.2, -15.7, -15.3], "PBE0-D3(BJ)": [-15.8, -15.3, -15.0, -14.7], "r²SCAN-D4": [-9.4, -9.3, -9.3, -9.4], "range": [9.3, 8.3, 7.5, 6.9]}, "ωB97M-V_log10_chance_per_collision": [-9.3, -8.3, -7.5, -7.0], "ωB97M-V_limited_at_300_°C_by": "a saddle", "ωB97M-V_tunnelling_factor_at_the_highest_saddle": [1.1, 1.1, 1.1, 1.0]}, "doubts": ["A single product has to lose its energy in collisions, so at a reactor's low pressure the rate can be far lower, or the product may fall apart in another way.", "Some of these results are doubtful; see the notes after them."], "notes_on_the_results": {"doubts": ["Cu(NH2)2I mixes spins (⟨S²⟩ is 0.75 in ωB97M-V, for 0), so one determinant describes it poorly, and nothing was projected out.", "The singlet saddle mixes spins (⟨S²⟩ is 0.24 in ωB97M-V, for 0), so one determinant describes it poorly, and nothing was projected out.", "In DFT the singlet path stops at an intermediate, and the rest of the way wasn't followed, so a higher saddle may have been missed.", "At 100 °C and 1 bar a complex's free energy in ωB97M-V is 93 kJ/mol under both the free reactants' and the products'. So once collisions have cooled it the pair can be held there, and the products may come far more slowly than this rate, which counts only free reactants.", "The product's values are for its lowest isomer, whose new ligands are 157° apart. The path may end in a higher isomer that has them side by side, and no way between the two was sought."]}, "run_times": ["search over shapes, conformers and spins, with the learned potential OrbMol-v2, 3 runs (2 to 8 atoms): 12 to 68 s each on 4 vCPUs (AMD EPYC).", "ωB97X-D3(BJ) relaxations and vibrations, and single points in four functionals, in PySCF, 2 runs (2 to 8 atoms): 67 to 1,973 s each on 16 vCPUs (AMD EPYC).", "ωB97X-D3(BJ) relaxations and vibrations, and single points in four functionals, in PySCF (6 atoms): 35 s on 4 vCPUs (AMD EPYC).", "search for a reaction's path, with the learned potential OrbMol-v2, 2 runs (8 atoms): 131 to 135 s each on 16 vCPUs (Intel Xeon).", "ωB97X-D3(BJ) saddle search and vibrations, and single points in four functionals, in PySCF (8 atoms): 969 s on 8 vCPUs (AMD EPYC).", "ωB97X-D3(BJ) relaxation of a complex, its vibrations, and single points in four functionals, in PySCF (8 atoms): 176 s on 8 vCPUs (AMD EPYC)."]}